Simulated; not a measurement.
{"material": "Fm-3m PbSe(100) on Fm-3m NaH(100)", "family": "junctions of semiconductors and insulators", "design": {"substrate": "NaH", "film": "PbSe", "fit": 1}, "method": "One abrupt interface between two stoichiometric slabs in vacuum, at 0 K, with the film strained to the substrate. Indices are on the axes of each space group's standard setting. Each crystal was relaxed beforehand in r²SCAN+rVV10 in VASP. The learned potential PET-MAD ranked its faces and endings, and with D3 chose the arrangement, and but for magnetic metals and some other magnets set the film's thinning and inner displacements and each slab's far face, which DFT holds as they are. r²SCAN+rVV10 in our DFT code (PAW, 480 eV, dipole correction) relaxed up to 6 Å on each side of the interface, and the same atoms of each slab alone, for up to three pairs of endings. The values are those of the pair with the highest work of separation less the cost of its two cuts, which is the potential's less what the bare slabs gain in DFT. Band edges are those of the unstrained bulk crystals in HSE06, plus any spin–orbit shift, lined up by the atoms' potentials in each slab's middle, and followed to the interface along any field there. The spin–orbit shifts of PbSe are HSE06's own, on that build. They're how far the whole zone's edges move, against the mean potential, when the coupling is turned on.", "check_against_measurements": {"summary": "The valence offsets were compared with published measurements on 103 pairs, whatever face was measured, and the conduction offsets on 40, many of them derived from measured gaps. They were 0.91 and 0.93 eV off (root mean square). Half of the valence offsets were within 0.38 eV, but 19 missed by over 1 eV, and the worst by 3.9 eV. Sorted afterwards, those with a face that is said to be made neutral by a partly filled plane, or with a warning of a field, did no better than predicting no change, and those with a gap of over 6 eV were about 1.2 eV off. The work and the dipole are unchecked. About a fifth of the library was added after this comparison: most of its magnets, ordered alloys and semimetals, every crystal of over 24 atoms, and those with Pr, Nd or a noble gas.", "properties": {"valence offset": {"bar": "missed, with a mean error in a change of 0.92 eV, against a bar of 0.35 and 1.76 for predicting no change", "least_change_taken_as_resolved": "0.95 eV"}, "conduction offset": {"bar": "missed, with a mean error in a change of 0.70 eV, against a bar of 0.35 and 1.42 for predicting no change", "least_change_taken_as_resolved": "0.95 eV"}}}, "known_limit": "Our DFT code often warns that a k-mesh, which is shifted off Γ, lacks the crystal's symmetry. For 107 bulk crystals with that warning, the HSE06 gaps were within 0.1 eV of VASP's. Its effect on the slabs is untested.", "warnings": ["Nothing tests how far the two crystals would react in time, or whether this interface could be grown. Other faces, endings or oxygen contents can give very different values."], "caution": "Some of these results are doubtful; see the notes after them.", "substrate": {"formula": "NaH", "space_group": "Fm-3m", "lattice_lengths_A": [4.759, 4.759, 4.759], "face": "(100)", "cells_in_the_ending": 1, "outer_planes_before_relaxing": "NaH, NaH at 2.4 Å", "on_the_relaxed_bare_face": "each element's outermost atom lies at a depth of 0.0 Å for H and 0.0 Å for Na", "hse06_gap_eV": 4.9, "r2scan_rvv10_gap_without_spin_orbit_coupling_eV": 4.4, "spin_orbit_coupling_included": false, "bare_ionisation_energy_eV": 5.02, "bare_electron_affinity_eV": 0.12}, "film": {"formula": "PbSe", "space_group": "Fm-3m", "lattice_lengths_A": [6.145, 6.145, 6.145], "face": "(100)", "cells_in_the_ending": 1, "outer_planes_before_relaxing": "PbSe, PbSe at 3.1 Å", "on_the_relaxed_bare_face": "each element's outermost atom lies at a depth of 0.0 Å for Se and 0.1 Å for Pb", "note": "The lattice lengths are the unstrained crystal's, and the bare levels the strained film's.", "hse06_gap_eV": 0.15, "r2scan_rvv10_gap_without_spin_orbit_coupling_eV": 0.57, "spin_orbit_coupling_included": true, "bare_ionisation_energy_eV": 4.46, "bare_electron_affinity_eV": 4.3}, "fit": "5 cells of PbSe(100) on 8 of NaH(100), with [031] along [001], in 90.6 Å² and 208 atoms; the film is strained by −2.0% and −2.0% in the plane and +0.7% along its normal", "values": {"valence_offset_eV": 1.16, "conduction_offset_eV": -3.58, "work_of_separation_J_per_m2": 0.34, "shortest_distance_across_A": 2.3, "interface_dipole_eV": 0.59, "alignment": "straddling (type I), with the lower conduction edge in PbSe and the higher valence edge in PbSe"}, "standard_errors": {}, "definitions": {"valence_offset_eV": "The film's valence edge less the substrate's.", "conduction_offset_eV": "The film's conduction edge less the substrate's.", "work_of_separation_J_per_m2": "The energy to part the interface into two relaxed slabs, with the film still strained.", "shortest_distance_across_A": "The shortest distance between an atom of the substrate and one of the film.", "interface_dipole_eV": "How far joining raises the film's levels against the substrate's, from where a common vacuum level puts them."}, "search": ["the learned potential PET-MAD, with D3's dispersion, relaxed 32 placings, and has a work of separation of 0.47 J/m² for this one", "NaH ends, before relaxing and in one cell of its face, in NaH, NaH at 2.4 Å", "PbSe ends, before relaxing and in one cell of its face, in PbSe, PbSe at 3.1 Å"], "other_endings": [], "bonding": "shortest distance across 2.30 Å (Pb–H, the film's atom first); contacts within 1.17 times their covalent radii and 0.7 Å of both atoms' shortest: Se–Na 4.4 per nm² at 3.01–3.16 Å, Pb–Na 4.4 per nm² at 3.41–3.46 Å", "structure": {"cell_A": [[6.73, 6.73, 0.0], [-6.73, 6.73, 0.0], [0.0, 0.0, 56.0]], "symbols": "Na H Na H Na H Na H Na H Na H Na H Na H Na H Na H Na H Na H Na H Na H Na H Na H Na H Na H Na H Na H Na H Na H Na H Na H Na H Na H Na H Na H Na H Na H Na H Na H Na H Na H Na H Na H Na H Na H Na H Na H Na H Na H Na H Na H Na H Na H Na H Na H Na H Na H Na H Na H Na H Na H Na H Na H Na H Na H Na H Na H Na H Na H Na H Na H Pb Se Pb Se Pb Se Pb Se Pb Se Pb Se Pb Se Pb Se Pb Se Pb Se Pb Se Pb Se Pb Se Pb Se Pb Se Pb Se Pb Se Pb Se Pb Se Pb Se Pb Se Pb Se Pb Se Pb Se Pb Se Pb Se Pb Se Pb Se Pb Se Pb Se Pb Se Pb Se Pb Se Pb Se Pb Se Pb Se Pb Se Pb Se Pb Se Pb Se", "substrate_atoms": 128, "positions_from_the_learned_potential_A": [[-1.68, 5.05, 7.4], [-3.37, 3.37, 7.37], [0.01, 6.74, 9.76], [-1.68, 5.05, 9.77], [-1.68, 5.05, 12.14], [-3.37, 6.73, 12.14], [-3.37, 3.37, 14.52], [-1.68, 5.05, 14.52], [-1.68, 5.05, 16.9], [-0.0, 3.37, 16.9], [-3.37, 3.37, 19.28], [-1.68, 5.05, 19.28], [-1.68, 5.03, 21.66], [3.36, 10.05, 21.71], [-3.25, 3.4, 24.18], [-1.65, 5.03, 23.98], [-1.68, 8.41, 7.4], [-3.37, 6.73, 7.37], [0.01, 10.1, 9.76], [-1.68, 8.42, 9.77], [-1.68, 8.41, 12.14], [-3.37, 10.1, 12.14], [-3.37, 6.73, 14.52], [-1.68, 8.41, 14.52], [-1.68, 8.41, 16.9], [-0.0, 6.73, 16.9], [-3.37, 6.73, 19.28], [-1.68, 8.41, 19.28], [-1.67, 8.45, 21.64], [-3.33, 6.72, 21.59], [-3.3, 6.84, 23.96], [-1.73, 8.55, 23.92], [-5.05, 8.41, 7.4], [-0.0, 0.0, 7.37], [-3.36, 10.1, 9.76], [1.69, 1.69, 9.77], [1.68, 1.68, 12.14], [-0.0, 3.37, 12.14], [0.0, 0.0, 14.52], [1.68, 1.68, 14.52], [1.68, 1.68, 16.9], [-3.37, 6.73, 16.9], [0.0, 0.0, 19.28], [1.68, 1.68, 19.28], [-5.04, 8.4, 21.55], [0.0, 13.43, 21.61], [-6.62, 6.72, 23.99], [-5.02, 8.4, 23.72], [1.68, 5.05, 7.4], [-0.0, 3.37, 7.37], [3.38, 6.74, 9.76], [1.69, 5.05, 9.77], [1.68, 5.05, 12.14], [-0.0, 6.73, 12.14], [0.0, 3.37, 14.52], [1.68, 5.05, 14.52], [1.68, 5.05, 16.9], [3.37, 3.37, 16.9], [0.0, 3.37, 19.28], [1.68, 5.05, 19.28], [1.64, 5.06, 21.64], [-0.03, 3.35, 21.59], [0.02, 3.24, 23.96], [1.57, 5.0, 23.93], [1.68, 8.41, 7.4], [-0.0, 6.73, 7.37], [-3.36, 3.37, 9.76], [1.69, 8.42, 9.77], [1.68, 8.41, 12.14], [-0.0, 10.1, 12.14], [0.0, 6.73, 14.52], [1.68, 8.41, 14.52], [1.68, 8.41, 16.9], [3.37, 6.73, 16.9], [0.0, 6.73, 19.28], [1.68, 8.41, 19.28], [1.68, 8.42, 21.65], [0.0, 6.78, 21.67], [-0.11, 6.7, 24.14], [1.61, 8.43, 24.58], [-5.05, 5.05, 7.4], [-0.0, 10.1, 7.37], [-3.36, 6.74, 9.76], [-5.04, 5.05, 9.77], [1.68, 11.78, 12.14], [0.0, 0.0, 12.14], [-0.0, 10.1, 14.52], [1.68, 11.78, 14.52], [1.68, 11.78, 16.9], [-3.37, 3.37, 16.9], [-0.0, 10.1, 19.28], [1.68, 11.78, 19.28], [-5.01, 5.04, 21.67], [0.05, 10.11, 21.68], [-0.08, 10.22, 24.16], [-4.91, 5.12, 24.05], [-1.68, 11.78, 7.4], [3.36, 3.37, 7.37], [-6.72, 6.74, 9.76], [5.05, 5.05, 9.77], [5.05, 5.05, 12.14], [3.37, 6.73, 12.14], [3.37, 3.37, 14.52], [5.05, 5.05, 14.52], [5.05, 5.05, 16.9], [-0.0, 10.1, 16.9], [3.37, 3.37, 19.28], [5.05, 5.05, 19.28], [5.04, 5.05, 21.65], [3.36, 3.4, 21.56], [3.25, 3.38, 23.88], [5.01, 5.06, 23.95], [-1.68, 1.68, 7.4], [3.36, 6.73, 7.37], [0.01, 3.37, 9.76], [-1.68, 1.69, 9.77], [5.05, 8.41, 12.14], [3.37, 10.1, 12.14], [3.37, 6.73, 14.52], [5.05, 8.41, 14.52], [5.05, 8.41, 16.9], [6.73, 6.73, 16.9], [3.37, 6.73, 19.28], [5.05, 8.41, 19.28], [5.04, 8.37, 21.68], [3.32, 6.75, 21.68], [3.36, 6.6, 24.16], [5.09, 8.28, 24.05], [2.79, 5.8, 48.61], [1.45, 8.48, 48.63], [1.44, 8.49, 45.72], [2.79, 5.79, 45.7], [2.79, 5.79, 42.5], [1.44, 8.49, 42.5], [1.44, 8.49, 39.41], [2.79, 5.79, 39.41], [2.79, 5.79, 36.31], [1.44, 8.49, 36.31], [1.44, 8.49, 33.22], [2.79, 5.79, 33.22], [2.78, 5.83, 30.06], [1.44, 8.48, 30.13], [1.48, 8.47, 26.97], [2.81, 5.79, 27.08], [0.09, 11.18, 48.61], [5.49, 7.14, 48.63], [5.48, 7.14, 45.72], [0.1, 11.18, 45.7], [0.1, 11.18, 42.5], [5.48, 7.14, 42.5], [5.48, 7.14, 39.41], [0.1, 11.18, 39.41], [0.1, 11.18, 36.31], [5.48, 7.14, 36.31], [5.48, 7.14, 33.22], [0.1, 11.18, 33.22], [0.11, 11.15, 30.06], [5.49, 7.14, 30.0], [5.45, 7.2, 27.1], [0.08, 11.17, 27.08], [1.44, 1.76, 48.61], [0.1, 4.44, 48.63], [0.09, 4.45, 45.72], [1.44, 1.76, 45.7], [1.44, 1.76, 42.5], [0.1, 4.45, 42.5], [0.1, 4.45, 39.41], [1.44, 1.76, 39.41], [1.44, 1.76, 36.31], [0.1, 4.45, 36.31], [0.1, 4.45, 33.22], [1.44, 1.76, 33.22], [1.44, 1.76, 30.0], [0.09, 4.45, 29.99], [0.11, 4.5, 27.11], [1.44, 1.76, 27.03], [-1.25, 7.14, 48.61], [-2.59, 9.83, 48.63], [-2.6, 9.83, 45.72], [-1.25, 7.14, 45.7], [-1.25, 7.14, 42.5], [-2.6, 9.83, 42.5], [-2.6, 9.83, 39.41], [-1.25, 7.14, 39.41], [-1.25, 7.14, 36.31], [-2.6, 9.83, 36.31], [-2.6, 9.83, 33.22], [-1.25, 7.14, 33.22], [-1.22, 7.15, 30.05], [-2.6, 9.83, 29.98], [-2.55, 9.8, 27.11], [-1.25, 7.13, 27.06], [-2.6, 3.1, 48.61], [-3.94, 5.79, 48.63], [-3.94, 5.8, 45.72], [-2.6, 3.1, 45.7], [-2.6, 3.1, 42.5], [-3.94, 5.79, 42.5], [-3.94, 5.79, 39.41], [-2.6, 3.1, 39.41], [-2.6, 3.1, 36.31], [-3.94, 5.79, 36.31], [-3.94, 5.79, 33.22], [-2.6, 3.1, 33.22], [-2.63, 3.09, 30.08], [-3.94, 5.8, 29.99], [-4.01, 5.75, 27.09], [-2.59, 3.12, 27.11]], "relaxed_positions_A": [[-1.68, 5.05, 7.4], [-3.37, 3.37, 7.37], [0.01, 6.74, 9.76], [-1.68, 5.05, 9.77], [-1.68, 5.05, 12.14], [-3.37, 6.73, 12.14], [-3.37, 3.37, 14.52], [-1.68, 5.05, 14.52], [-1.68, 5.05, 16.9], [0.0, 3.37, 16.9], [-3.37, 3.37, 19.28], [-1.68, 5.05, 19.28], [-1.67, 5.04, 21.67], [3.35, 10.05, 21.73], [-3.24, 3.41, 24.21], [-1.64, 5.02, 23.98], [-1.68, 8.41, 7.4], [-3.37, 6.73, 7.37], [0.01, 10.1, 9.76], [-1.68, 8.42, 9.77], [-1.68, 8.41, 12.14], [-3.37, 10.1, 12.14], [-3.37, 6.73, 14.52], [-1.68, 8.41, 14.52], [-1.68, 8.41, 16.9], [0.0, 6.73, 16.9], [-3.37, 6.73, 19.28], [-1.68, 8.41, 19.28], [-1.67, 8.44, 21.66], [-3.33, 6.71, 21.61], [-3.31, 6.84, 23.98], [-1.72, 8.53, 23.96], [-5.05, 8.41, 7.4], [-0.0, 0.0, 7.37], [-3.36, 10.1, 9.76], [1.69, 1.69, 9.77], [1.68, 1.68, 12.14], [0.0, 3.37, 12.14], [0.0, 0.0, 14.52], [1.68, 1.68, 14.52], [1.68, 1.68, 16.9], [-3.37, 6.73, 16.9], [0.0, 0.0, 19.28], [1.68, 1.68, 19.28], [-5.04, 8.4, 21.57], [0.0, 13.43, 21.63], [-6.62, 6.72, 24.03], [-5.02, 8.4, 23.76], [1.68, 5.05, 7.4], [-0.0, 3.37, 7.37], [3.38, 6.74, 9.76], [1.69, 5.05, 9.77], [1.68, 5.05, 12.14], [0.0, 6.73, 12.14], [0.0, 3.37, 14.52], [1.68, 5.05, 14.52], [1.68, 5.05, 16.9], [3.37, 3.37, 16.9], [0.0, 3.37, 19.28], [1.68, 5.05, 19.28], [1.65, 5.06, 21.66], [-0.03, 3.35, 21.61], [0.03, 3.26, 23.98], [1.58, 5.01, 23.96], [1.68, 8.41, 7.4], [-0.0, 6.73, 7.37], [-3.36, 3.37, 9.76], [1.69, 8.42, 9.77], [1.68, 8.41, 12.14], [0.0, 10.1, 12.14], [0.0, 6.73, 14.52], [1.68, 8.41, 14.52], [1.68, 8.41, 16.9], [3.37, 6.73, 16.9], [0.0, 6.73, 19.28], [1.68, 8.41, 19.28], [1.68, 8.42, 21.64], [0.02, 6.78, 21.69], [-0.12, 6.69, 24.16], [1.6, 8.43, 24.69], [-5.05, 5.05, 7.4], [-0.0, 10.1, 7.37], [-3.36, 6.74, 9.76], [-5.04, 5.05, 9.77], [1.68, 11.78, 12.14], [0.0, 0.0, 12.14], [0.0, 10.1, 14.52], [1.68, 11.78, 14.52], [1.68, 11.78, 16.9], [-3.37, 3.37, 16.9], [0.0, 10.1, 19.28], [1.68, 11.78, 19.28], [-5.01, 5.04, 21.69], [0.05, 10.09, 21.71], [-0.09, 10.22, 24.19], [-4.91, 5.11, 24.12], [-1.68, 11.78, 7.4], [3.36, 3.37, 7.37], [-6.72, 6.74, 9.76], [5.05, 5.05, 9.77], [5.05, 5.05, 12.14], [3.37, 6.73, 12.14], [3.37, 3.37, 14.52], [5.05, 5.05, 14.52], [5.05, 5.05, 16.9], [0.0, 10.1, 16.9], [3.37, 3.37, 19.28], [5.05, 5.05, 19.28], [5.05, 5.06, 21.66], [3.37, 3.39, 21.58], [3.27, 3.38, 23.91], [5.02, 5.05, 23.96], [-1.68, 1.68, 7.4], [3.36, 6.73, 7.37], [0.01, 3.37, 9.76], [-1.68, 1.69, 9.77], [5.05, 8.41, 12.14], [3.37, 10.1, 12.14], [3.37, 6.73, 14.52], [5.05, 8.41, 14.52], [5.05, 8.41, 16.9], [6.73, 6.73, 16.9], [3.37, 6.73, 19.28], [5.05, 8.41, 19.28], [5.04, 8.38, 21.69], [3.32, 6.76, 21.71], [3.36, 6.59, 24.18], [5.09, 8.28, 24.11], [2.78, 5.8, 48.64], [1.45, 8.48, 48.65], [1.44, 8.49, 45.74], [2.79, 5.79, 45.73], [2.79, 5.79, 42.53], [1.44, 8.49, 42.53], [1.44, 8.49, 39.43], [2.79, 5.79, 39.43], [2.79, 5.79, 36.34], [1.44, 8.49, 36.34], [1.44, 8.49, 33.24], [2.79, 5.79, 33.24], [2.78, 5.83, 30.1], [1.44, 8.49, 30.2], [1.47, 8.47, 26.98], [2.8, 5.8, 27.11], [0.09, 11.18, 48.64], [5.48, 7.14, 48.65], [5.48, 7.14, 45.74], [0.09, 11.18, 45.73], [0.09, 11.18, 42.53], [5.48, 7.14, 42.53], [5.48, 7.14, 39.43], [0.09, 11.18, 39.43], [0.09, 11.18, 36.34], [5.48, 7.14, 36.34], [5.48, 7.14, 33.24], [0.09, 11.18, 33.24], [0.11, 11.15, 30.1], [5.48, 7.14, 30.08], [5.45, 7.2, 27.15], [0.08, 11.18, 27.1], [1.44, 1.76, 48.64], [0.1, 4.44, 48.65], [0.09, 4.45, 45.74], [1.44, 1.76, 45.73], [1.44, 1.76, 42.53], [0.09, 4.45, 42.53], [0.09, 4.45, 39.43], [1.44, 1.76, 39.43], [1.44, 1.76, 36.34], [0.09, 4.45, 36.34], [0.09, 4.45, 33.24], [1.44, 1.76, 33.24], [1.43, 1.75, 30.06], [0.09, 4.45, 30.07], [0.11, 4.49, 27.18], [1.43, 1.76, 27.07], [-1.26, 7.14, 48.64], [-2.59, 9.83, 48.65], [-2.6, 9.83, 45.74], [-1.25, 7.14, 45.73], [-1.25, 7.14, 42.53], [-2.6, 9.83, 42.53], [-2.6, 9.83, 39.43], [-1.25, 7.14, 39.43], [-1.25, 7.14, 36.34], [-2.6, 9.83, 36.34], [-2.6, 9.83, 33.24], [-1.25, 7.14, 33.24], [-1.22, 7.15, 30.09], [-2.6, 9.83, 30.06], [-2.56, 9.8, 27.18], [-1.25, 7.13, 27.08], [-2.6, 3.1, 48.64], [-3.94, 5.79, 48.65], [-3.95, 5.8, 45.74], [-2.6, 3.1, 45.73], [-2.6, 3.1, 42.53], [-3.94, 5.79, 42.53], [-3.94, 5.79, 39.43], [-2.6, 3.1, 39.43], [-2.6, 3.1, 36.34], [-3.94, 5.79, 36.34], [-3.94, 5.79, 33.24], [-2.6, 3.1, 33.24], [-2.63, 3.09, 30.13], [-3.95, 5.8, 30.07], [-4.01, 5.75, 27.15], [-2.6, 3.12, 27.13]], "largest_force_eV_per_A": 0.073}, "notes_on_the_results": {"warnings": ["Spin–orbit coupling may close or invert PbSe's gap, so its edges may be out by a few tenths of an eV.", "The comparison with measurements had no search of the whole zone, and took every spin–orbit shift from r²SCAN, so it doesn't test how the edges of PbSe are found here."]}, "run_times": ["structure search with the learned potential PET-MAD and D3 (208 atoms): 234 s on 16 vCPUs (AMD EPYC).", "r²SCAN+rVV10 potentials and edges of a bulk crystal in our DFT code, 2 runs (2 atoms): 4 to 5 s each on 16 vCPUs (AMD EPYC).", "HSE06 band edges of a bulk crystal in our DFT code, 2 runs (2 atoms): 4 to 6 s each on 16 vCPUs (AMD EPYC).", "r²SCAN+rVV10 relaxation of a slab in our DFT code, 3 runs (80 to 208 atoms): 40 to 397 s each on 16 vCPUs (Intel Xeon).", "r²SCAN+rVV10 single point of a slab in our DFT code, 3 runs (80 to 208 atoms): 33 to 186 s each on 16 vCPUs (AMD EPYC, Intel Xeon).", "HSE06 band edges of NaH, at listed points and over the zone, in our DFT code (2 atoms): 7 s on 16 vCPUs (AMD EPYC).", "HSE06 band edges of PbSe, at listed points and over the zone, in our DFT code (2 atoms): 9 s on 16 vCPUs (Intel Xeon).", "HSE06 band edges of PbSe over the zone, without and with spin–orbit coupling, each started from r²SCAN, in our DFT code (2 atoms): 41 s on 16 vCPUs (Intel Xeon)."]}